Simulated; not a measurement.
{"step": "CCN* → CN* + C*", "face": "MnP-type RhSi(011)", "method": "r²SCAN+rVV10 single points in two plane-wave PAW programs, our DFT code and VASP 6.6.1 (at 600 eV, mostly on its GW or hard potentials, with real-space projectors and from a rough start in RPBE), on a saddle and the minima on its two sides, as rev-vdW-DF2 made them from a learned potential's path. They share the slab of 96 atoms, the k-mesh and the smearing. Both values are without spin, so that they can be compared. rev-vdW-DF2 found no moment at the saddle, though r²SCAN may have a lower, magnetic state. The minima needn't be the lowest states of the reactants and products, and a star marks what is adsorbed. This tests the programs, and says nothing of the functional's own error.", "bonded": {"before": "C to 2 Rh and 1 Si; N to 1 Si", "top": "C to 2 Rh and 1 Si; C to 1 Rh; N to 1 Si", "after": "C to 2 Rh and 1 Si; C to 1 Rh; N to 1 Si"}, "top_above_the_minimum_before_it_eV": {"our DFT code": 2.011, "VASP": 2.004, "difference": "0.007 eV, 0.3% of their mean size"}, "top_above_the_minimum_after_it_eV": {"our DFT code": 0.533, "VASP": 0.539, "difference": "0.006 eV, 1.1% of their mean size"}, "run_times": ["r²SCAN+rVV10 single point on a slab in our DFT code, with a search for lower electronic states, 3 runs (99 atoms): 133 to 195 s each on 16 vCPUs (AMD EPYC)."]}